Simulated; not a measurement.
{"material": "Im-3m Cs(100) on I4₁/amd TiO₂(112)", "family": "metals on semiconductors and insulators", "design": {"substrate": "TiO2 I4_1/amd", "film": "Cs", "fit": 1}, "method": "One abrupt interface between two stoichiometric slabs in vacuum, at 0 K, with the film strained to the substrate. Indices are on the axes of each space group's standard setting. Each crystal was relaxed beforehand in r²SCAN+rVV10 in VASP. The learned potential PET-MAD ranked its faces and endings, and with D3 chose the arrangement, and but for magnetic metals and some other magnets set the film's thinning and inner displacements and each slab's far face, which DFT holds as they are. r²SCAN+rVV10 in our DFT code (PAW, 480 eV, dipole correction) relaxed up to 6 Å on each side of the interface, and the same atoms of each slab alone, for up to three pairs of endings. The values are those of the pair with the highest work of separation less the cost of its two cuts, which is the potential's less what the bare slabs gain in DFT. Band edges are those of the unstrained bulk crystals in HSE06, plus any spin–orbit shift from r²SCAN in VASP, lined up by the atoms' potentials in each slab's middle, and followed to the interface along any field there.", "check_against_measurements": {"summary": "The barriers were compared with published measurements on 249 pairs, whatever face was measured and with a pair's two barriers related by its measured gap, and were 0.45 eV off for electrons and 0.53 for holes (root mean square), with the largest misses on wide gaps. Their differences between two substrates under one metal beat predicting none, though for electrons only narrowly without the gaps of over 5 eV, but those between two metals on one substrate didn't: they were 0.44 eV off against 0.38, though 70% of those measured at 0.2 eV or more had the right sign. The works were compared with those of 62 pairs, mostly from liquid drops on ceramics or glass and then raised by 28% (the median by which the solid metals' calculated surface energies exceed their liquids' measured surface tensions), and were 0.76 J/m² too high on average, most of all on nitrides, SiC and diamond, and their differences were worse than predicting none (1.04 against 0.54 J/m²). The dipole is unchecked. Where two metals' barriers were calculated to differ by 0.65 eV or more, the measured difference was typically a third of that, so a ranking of metals is the calculation's, and may not hold in real contacts. The 25 electron barriers that were calculated at 0.6 eV or less, with 1.5 eV or more for holes, were 0.5 eV too low on average. About a fifth of the library was added after this comparison: most of its magnets, ordered alloys and semimetals, every crystal of over 24 atoms, and those with Pr, Nd or a noble gas. Eleven electron barriers with those metals, seven of them Cr's, were then 0.77 eV off, or 0.43 without Cr on BN, which was 2.2 eV too low. Three more were stopped unfinished.", "properties": {"electron barrier": {"bar": "missed, with an error in a change of substrate of 0.63 eV, against a bar of 0.40 and 1.31 for predicting no change", "least_change_taken_as_resolved": "0.65 eV"}, "hole barrier": {"bar": "missed, with an error in a change of substrate of 0.80 eV, against a bar of 0.40 and 1.71 for predicting no change", "least_change_taken_as_resolved": "0.8 eV"}}, "failed": {"a barrier's change between two metals on one substrate": "an error of 0.44 eV, against a bar of 0.40 and 0.38 for predicting no change", "work of separation": "an error in a change of 1.04 J/m², against a bar of 0.45 and 0.54 for predicting no change"}}, "known_limit": "Against measurements of liquid metals on crystals with a gap, this method's works of separation did worse than predicting no change. They are those of ideal, clean faces, and can be many times the measured ones, above all on diamond, SiC and nitrides. Our DFT code often warns that a k-mesh, which is shifted off Γ, lacks the crystal's symmetry. For 107 bulk crystals with that warning, the HSE06 gaps were within 0.1 eV of VASP's. Its effect on the slabs is untested.", "warnings": ["Nothing tests how far the two crystals would react in time, or whether this interface could be grown. Other faces, endings or oxygen contents can give very different values."], "caution": "Some of these results are doubtful; see the notes after them.", "substrate": {"formula": "TiO2", "space_group": "I4_1/amd", "lattice_lengths_A": [3.785, 3.785, 9.516], "face": "(112)", "cells_in_the_ending": 1, "outer_planes_before_relaxing": "O₂, Ti₂ at 1.0 Å, O₂ at 1.9 Å, O₂ at 2.3 Å", "on_the_relaxed_bare_face": "each element's outermost atom lies at a depth of 0.0 Å for O and 1.0 Å for Ti", "hse06_gap_eV": 3.59, "r2scan_rvv10_gap_without_spin_orbit_coupling_eV": 2.48, "spin_orbit_coupling_included": false, "bare_ionisation_energy_eV": 8.76, "bare_electron_affinity_eV": 5.17}, "film": {"formula": "Cs", "space_group": "Im-3m", "lattice_lengths_A": [6.161, 6.161, 6.161], "face": "(100)", "cells_in_the_ending": 1, "outer_planes_before_relaxing": "Cs, Cs at 3.1 Å", "note": "The lattice lengths are the unstrained crystal's, and the bare levels the strained film's.", "bare_work_function_eV": 2.05}, "fit": "4 cells of Cs(100) on 5 of TiO₂(112), with [010] along [3-51], in 146.1 Å² and 256 atoms; the film is strained by −0.9% and −2.9% in the plane and +0.4% along its normal", "values": {"electron_barrier_eV": 0.13, "hole_barrier_eV": 3.46, "work_of_separation_J_per_m2": 1.0, "shortest_distance_across_A": 2.76, "interface_dipole_eV": -3.26}, "standard_errors": {"electron_barrier_eV": 0.2, "hole_barrier_eV": 0.2, "interface_dipole_eV": 0.2}, "definitions": {"electron_barrier_eV": "The substrate's conduction edge less the Fermi level.", "hole_barrier_eV": "The Fermi level less the substrate's valence edge.", "work_of_separation_J_per_m2": "The energy to part the interface into two relaxed slabs, with the film still strained.", "shortest_distance_across_A": "The shortest distance between an atom of the substrate and one of the film.", "interface_dipole_eV": "How far joining raises the film's levels against the substrate's, from where a common vacuum level puts them.", "standard_errors": "Rough allowances for tied endings, a field in a slab, charge in r²SCAN's bands or a semimetal's gap on the k-mesh. They aren't statistical, and leave out the method's own error."}, "search": ["the learned potential PET-MAD, with D3's dispersion, relaxed 32 placings, and has a work of separation of 1.01 J/m² for this one", "TiO₂ ends, before relaxing and in one cell of its face, in O₂, Ti₂ at 1.0 Å, O₂ at 1.9 Å, O₂ at 2.3 Å"], "other_endings": [], "bonding": "shortest distance across 2.76 Å (Cs–O, the film's atom first); contacts within 1.17 times their covalent radii and 0.7 Å of both atoms' shortest: Cs–O 15.7 per nm² at 2.76–3.61 Å, Cs–Ti 2.7 per nm² at 3.43–3.48 Å", "structure": {"cell_A": [[-10.706, 5.459, 0.0], [-5.353, -10.919, 0.0], [0.0, 0.0, 43.2]], "symbols": "O O Ti Ti O O O O Ti Ti O O O O Ti Ti O O O O Ti Ti O O O O Ti Ti O O O O Ti Ti O O O O Ti Ti O O O O Ti Ti O O O O Ti Ti O O O O Ti Ti O O O O Ti Ti O O O O Ti Ti O O O O Ti Ti O O O O Ti Ti O O O O Ti Ti O O O O Ti Ti O O O O Ti Ti O O O O Ti Ti O O O O Ti Ti O O O O Ti Ti O O O O Ti Ti O O O O Ti Ti O O O O Ti Ti O O O O Ti Ti O O O O Ti Ti O O O O Ti Ti O O O O Ti Ti O O O O Ti Ti O O O O Ti Ti O O O O Ti Ti O O O O Ti Ti O O O O Ti Ti O O O O Ti Ti O O O O Ti Ti O O O O Ti Ti O O O O Ti Ti O O O O Ti Ti O O O O Ti Ti O O O O Ti Ti O O O O Ti Ti O O Cs Cs Cs Cs Cs Cs Cs Cs Cs Cs Cs Cs Cs Cs Cs Cs", "substrate_atoms": 240, "positions_from_the_learned_potential_A": [[-6.62, -0.51, 7.59], [-5.43, -3.24, 7.59], [-6.48, -4.45, 8.58], [-5.57, -1.73, 8.58], [-5.29, 0.15, 9.57], [-6.76, -2.58, 9.57], [-9.37, -1.94, 9.84], [-8.03, -4.67, 9.83], [-9.29, -0.28, 10.86], [-8.11, -3.01, 10.86], [-8.02, -1.27, 11.83], [-9.38, -4.0, 11.83], [-6.72, -3.34, 12.21], [-5.33, -0.61, 12.21], [-6.69, -1.63, 13.17], [-5.35, -4.36, 13.17], [-5.35, -2.63, 14.15], [-6.69, -5.36, 14.15], [-9.37, -4.67, 14.53], [-8.03, -1.94, 14.53], [-9.37, -2.94, 15.51], [-8.03, -0.21, 15.51], [-8.03, -3.94, 16.48], [-9.37, -1.21, 16.48], [-6.69, -0.52, 16.87], [-5.35, -3.25, 16.87], [-6.69, -4.25, 17.84], [-5.35, -1.52, 17.84], [-5.35, -5.25, 18.81], [-6.69, -2.52, 18.81], [-9.37, -1.83, 19.2], [-8.03, -4.56, 19.2], [-9.37, -0.11, 20.17], [-8.03, -2.83, 20.17], [-7.98, -1.12, 21.17], [-9.41, -3.84, 21.17], [-6.72, -3.24, 21.56], [-5.3, -0.51, 21.56], [-6.59, -1.48, 22.45], [-5.42, -4.21, 22.48], [-5.35, -2.59, 23.62], [-6.7, -5.31, 23.59], [-9.42, -4.69, 23.75], [-7.93, -1.96, 23.77], [-9.16, -2.84, 24.65], [-8.22, -0.11, 24.68], [-8.24, -4.08, 25.86], [-9.24, -1.4, 25.83], [-11.97, -5.97, 7.59], [-5.43, 2.22, 7.59], [-6.48, 1.0, 8.58], [-10.92, -7.19, 8.58], [-10.64, -5.31, 9.57], [-6.76, 2.88, 9.57], [-9.37, 3.52, 9.84], [-8.03, 0.79, 9.83], [-14.64, -5.74, 10.86], [-8.11, 2.45, 10.86], [-13.37, -6.73, 11.83], [-9.38, 1.46, 11.83], [-6.72, 2.12, 12.21], [-10.68, -6.07, 12.21], [-12.04, -7.09, 13.17], [-5.35, 1.1, 13.17], [-10.71, -8.09, 14.15], [-6.69, 0.1, 14.15], [-9.37, 0.79, 14.53], [-8.03, 3.52, 14.53], [-9.37, 2.52, 15.51], [-13.38, -5.67, 15.51], [-8.03, 1.52, 16.48], [-9.37, 4.25, 16.48], [-12.04, -5.98, 16.87], [-5.35, 2.21, 16.87], [-6.69, 1.21, 17.84], [-10.71, -6.98, 17.84], [-5.35, 0.21, 18.81], [-6.69, 2.94, 18.81], [-9.37, 3.62, 19.2], [-8.03, 0.9, 19.2], [-14.72, -5.56, 20.17], [-8.03, 2.62, 20.17], [-13.34, -6.58, 21.17], [-9.42, 1.62, 21.17], [-6.72, 2.21, 21.55], [-10.68, -5.96, 21.54], [-11.97, -6.96, 22.45], [-5.41, 1.26, 22.48], [-10.7, -8.04, 23.59], [-6.68, 0.16, 23.57], [-9.44, 0.76, 23.76], [-7.98, 3.49, 23.74], [-9.17, 2.62, 24.7], [-13.56, -5.6, 24.69], [-8.24, 1.33, 25.88], [-9.12, 4.06, 25.89], [-1.26, -0.51, 7.59], [-10.78, 2.22, 7.59], [-11.83, 1.0, 8.58], [-10.92, 3.73, 8.58], [-5.29, -10.77, 9.57], [-1.41, -2.58, 9.57], [-4.02, -1.94, 9.84], [-2.67, -4.67, 9.83], [-3.93, -0.28, 10.86], [-2.76, -3.01, 10.86], [-2.67, -1.27, 11.83], [-4.03, -4.0, 11.83], [-12.07, 2.12, 12.21], [-10.68, 4.85, 12.21], [-1.34, -1.63, 13.17], [-10.71, 1.1, 13.17], [-10.71, 2.83, 14.15], [-12.04, 0.1, 14.15], [-4.01, -4.67, 14.53], [-2.68, -1.94, 14.53], [-4.01, -2.94, 15.51], [-2.68, -0.21, 15.51], [-2.68, -3.94, 16.48], [-4.01, -1.21, 16.48], [-1.34, -0.52, 16.87], [-10.71, 2.21, 16.87], [-12.04, 1.21, 17.84], [-10.71, 3.94, 17.84], [-10.71, 0.21, 18.81], [-1.34, -2.52, 18.81], [-4.01, -1.83, 19.2], [-2.68, -4.56, 19.2], [-4.01, -0.11, 20.17], [-2.68, -2.83, 20.17], [-2.65, -1.13, 21.19], [-4.06, -3.85, 21.17], [-12.11, 2.22, 21.58], [-10.69, 4.94, 21.57], [-1.29, -1.46, 22.51], [-10.8, 1.26, 22.46], [-10.73, 2.88, 23.61], [-12.04, 0.14, 23.62], [-4.07, -4.69, 23.79], [-2.62, -1.97, 23.86], [-3.81, -2.86, 24.79], [-2.91, -0.12, 24.81], [-2.87, -4.16, 25.94], [-3.9, -1.38, 25.93], [-6.62, -5.97, 7.59], [-5.43, -8.7, 7.59], [-6.48, -9.91, 8.58], [-5.57, -7.19, 8.58], [-5.29, -5.31, 9.57], [-6.76, -8.04, 9.57], [-9.37, -7.4, 9.84], [-2.67, 0.79, 9.83], [-9.29, -5.74, 10.86], [-8.11, -8.47, 10.86], [-8.02, -6.73, 11.83], [-4.03, 1.46, 11.83], [-6.72, -8.8, 12.21], [-5.33, -6.07, 12.21], [-6.69, -7.09, 13.17], [-5.35, -9.82, 13.17], [-5.35, -8.09, 14.15], [-1.34, 0.1, 14.15], [-4.01, 0.79, 14.53], [-8.03, -7.4, 14.53], [-9.37, -8.4, 15.51], [-8.03, -5.67, 15.51], [-8.03, -9.4, 16.48], [-9.37, -6.67, 16.48], [-6.69, -5.98, 16.87], [-5.35, -8.71, 16.87], [-6.69, -9.71, 17.84], [-5.35, -6.98, 17.84], [-5.35, -10.71, 18.81], [-6.69, -7.98, 18.81], [-9.37, -7.29, 19.2], [-2.68, 0.9, 19.2], [-9.37, -5.56, 20.17], [-8.03, -8.29, 20.17], [-8.0, -6.59, 21.2], [-4.05, 1.61, 21.18], [-6.74, -8.7, 21.57], [-5.32, -5.97, 21.57], [-6.62, -6.94, 22.49], [-5.44, -9.68, 22.47], [-5.35, -8.06, 23.58], [-1.36, 0.15, 23.63], [-4.09, 0.77, 23.85], [-7.94, -7.43, 23.86], [-9.18, -8.31, 24.77], [-8.25, -5.57, 24.72], [-2.83, 1.38, 25.94], [-9.32, -6.78, 25.86], [-11.97, -0.51, 7.59], [-10.78, -3.24, 7.59], [-11.83, -4.45, 8.58], [-10.92, -1.73, 8.58], [-10.64, 0.15, 9.57], [-12.11, -2.58, 9.57], [-4.02, -7.4, 9.84], [-13.38, -4.67, 9.83], [-3.93, -5.74, 10.86], [-13.47, -3.01, 10.86], [-13.37, -1.27, 11.83], [-14.73, -4.0, 11.83], [-12.07, -3.34, 12.21], [-10.68, -0.61, 12.21], [-12.04, -1.63, 13.17], [-10.71, -4.36, 13.17], [-10.71, -2.63, 14.15], [-12.04, -5.36, 14.15], [-14.72, -4.67, 14.53], [-13.38, -1.94, 14.53], [-14.72, -2.94, 15.51], [-13.38, -0.21, 15.51], [-13.38, -3.94, 16.48], [-4.01, -6.67, 16.48], [-12.04, -0.52, 16.87], [-10.71, -3.25, 16.87], [-12.04, -4.25, 17.84], [-10.71, -1.52, 17.84], [-10.71, -5.25, 18.81], [-12.04, -2.52, 18.81], [-4.01, -7.29, 19.2], [-13.38, -4.56, 19.2], [-4.01, -5.56, 20.17], [-13.38, -2.83, 20.17], [-13.35, -1.12, 21.18], [-14.77, -3.86, 21.18], [-12.09, -3.24, 21.56], [-10.68, -0.5, 21.56], [-11.98, -1.46, 22.47], [-10.79, -4.22, 22.44], [-10.72, -2.59, 23.58], [-12.01, -5.32, 23.6], [-14.8, -4.73, 23.79], [-13.31, -1.98, 23.8], [-14.51, -2.87, 24.72], [-2.92, -5.6, 24.73], [-13.54, -4.12, 25.86], [-3.94, -6.85, 25.83], [-7.96, 0.83, 35.61], [-11.99, -0.55, 32.41], [-7.04, 2.81, 27.89], [-6.72, -2.13, 27.29], [-2.61, -1.9, 35.61], [-6.63, -3.28, 32.41], [-3.11, -1.31, 28.7], [-10.87, 0.54, 27.21], [-10.64, -4.63, 35.61], [-14.66, -6.01, 32.41], [-10.97, -4.25, 27.21], [-7.81, -7.48, 28.11], [-5.28, -7.36, 35.61], [-9.31, -8.74, 32.41], [-4.02, -5.68, 28.36], [-5.19, -10.43, 27.4]], "relaxed_positions_A": [[-6.62, -0.51, 7.59], [-5.43, -3.24, 7.59], [-6.48, -4.45, 8.58], [-5.57, -1.73, 8.58], [-5.29, 0.15, 9.57], [-6.76, -2.58, 9.57], [-9.37, -1.94, 9.84], [-8.03, -4.67, 9.83], [-9.29, -0.28, 10.86], [-8.11, -3.01, 10.86], [-8.02, -1.27, 11.83], [-9.38, -4.0, 11.83], [-6.72, -3.34, 12.21], [-5.33, -0.61, 12.21], [-6.69, -1.63, 13.17], [-5.35, -4.36, 13.17], [-5.35, -2.63, 14.15], [-6.69, -5.36, 14.15], [-9.37, -4.67, 14.53], [-8.03, -1.94, 14.53], [-9.37, -2.94, 15.51], [-8.03, -0.21, 15.51], [-8.03, -3.94, 16.48], [-9.37, -1.21, 16.48], [-6.69, -0.52, 16.87], [-5.35, -3.25, 16.87], [-6.69, -4.25, 17.84], [-5.35, -1.52, 17.84], [-5.35, -5.25, 18.81], [-6.69, -2.52, 18.81], [-9.37, -1.83, 19.2], [-8.03, -4.56, 19.2], [-9.37, -0.11, 20.17], [-8.03, -2.83, 20.17], [-8.0, -1.12, 21.18], [-9.4, -3.84, 21.16], [-6.73, -3.23, 21.57], [-5.31, -0.5, 21.56], [-6.61, -1.49, 22.45], [-5.41, -4.21, 22.48], [-5.35, -2.59, 23.64], [-6.71, -5.3, 23.62], [-9.43, -4.7, 23.77], [-7.92, -1.98, 23.83], [-9.2, -2.85, 24.67], [-8.23, -0.13, 24.67], [-8.25, -4.12, 25.89], [-9.3, -1.4, 25.84], [-11.97, -5.97, 7.59], [-5.43, 2.22, 7.59], [-6.48, 1.0, 8.58], [-10.92, -7.19, 8.58], [-10.64, -5.31, 9.57], [-6.76, 2.88, 9.57], [-9.37, 3.52, 9.84], [-8.03, 0.79, 9.83], [-14.64, -5.74, 10.86], [-8.11, 2.45, 10.86], [-13.37, -6.73, 11.83], [-9.38, 1.46, 11.83], [-6.72, 2.12, 12.21], [-10.68, -6.07, 12.21], [-12.04, -7.09, 13.17], [-5.35, 1.1, 13.17], [-10.71, -8.09, 14.15], [-6.69, 0.1, 14.15], [-9.37, 0.79, 14.53], [-8.03, 3.52, 14.53], [-9.37, 2.52, 15.51], [-13.38, -5.67, 15.51], [-8.03, 1.52, 16.48], [-9.37, 4.25, 16.48], [-12.04, -5.98, 16.87], [-5.35, 2.21, 16.87], [-6.69, 1.21, 17.84], [-10.71, -6.98, 17.84], [-5.35, 0.21, 18.81], [-6.69, 2.94, 18.81], [-9.37, 3.62, 19.2], [-8.03, 0.9, 19.2], [-14.72, -5.56, 20.17], [-8.03, 2.62, 20.17], [-13.35, -6.58, 21.16], [-9.4, 1.62, 21.17], [-6.72, 2.23, 21.55], [-10.67, -5.95, 21.54], [-11.96, -6.95, 22.43], [-5.4, 1.26, 22.47], [-10.7, -8.04, 23.58], [-6.7, 0.16, 23.58], [-9.44, 0.77, 23.78], [-7.95, 3.48, 23.76], [-9.16, 2.61, 24.68], [-13.52, -5.6, 24.69], [-8.18, 1.31, 25.85], [-9.12, 4.04, 25.89], [-1.26, -0.51, 7.59], [-10.78, 2.22, 7.59], [-11.83, 1.0, 8.58], [-10.92, 3.73, 8.58], [-5.29, -10.77, 9.57], [-1.41, -2.58, 9.57], [-4.02, -1.94, 9.84], [-2.67, -4.67, 9.83], [-3.93, -0.28, 10.86], [-2.76, -3.01, 10.86], [-2.67, -1.27, 11.83], [-4.03, -4.0, 11.83], [-12.07, 2.12, 12.21], [-10.68, 4.85, 12.21], [-1.34, -1.63, 13.17], [-10.71, 1.1, 13.17], [-10.71, 2.83, 14.15], [-12.04, 0.1, 14.15], [-4.01, -4.67, 14.53], [-2.68, -1.94, 14.53], [-4.01, -2.94, 15.51], [-2.68, -0.21, 15.51], [-2.68, -3.94, 16.48], [-4.01, -1.21, 16.48], [-1.34, -0.52, 16.87], [-10.71, 2.21, 16.87], [-12.04, 1.21, 17.84], [-10.71, 3.94, 17.84], [-10.71, 0.21, 18.81], [-1.34, -2.52, 18.81], [-4.01, -1.83, 19.2], [-2.68, -4.56, 19.2], [-4.01, -0.11, 20.17], [-2.68, -2.83, 20.17], [-2.66, -1.11, 21.18], [-4.05, -3.85, 21.17], [-12.1, 2.25, 21.57], [-10.68, 4.97, 21.58], [-1.31, -1.45, 22.49], [-10.78, 1.27, 22.45], [-10.72, 2.9, 23.62], [-12.03, 0.15, 23.63], [-4.07, -4.71, 23.81], [-2.61, -1.98, 23.85], [-3.81, -2.9, 24.76], [-2.91, -0.15, 24.77], [-2.84, -4.2, 25.95], [-3.89, -1.43, 25.94], [-6.62, -5.97, 7.59], [-5.43, -8.7, 7.59], [-6.48, -9.91, 8.58], [-5.57, -7.19, 8.58], [-5.29, -5.31, 9.57], [-6.76, -8.04, 9.57], [-9.37, -7.4, 9.84], [-2.67, 0.79, 9.83], [-9.29, -5.74, 10.86], [-8.11, -8.47, 10.86], [-8.02, -6.73, 11.83], [-4.03, 1.46, 11.83], [-6.72, -8.8, 12.21], [-5.33, -6.07, 12.21], [-6.69, -7.09, 13.17], [-5.35, -9.82, 13.17], [-5.35, -8.09, 14.15], [-1.34, 0.1, 14.15], [-4.01, 0.79, 14.53], [-8.03, -7.4, 14.53], [-9.37, -8.4, 15.51], [-8.03, -5.67, 15.51], [-8.03, -9.4, 16.48], [-9.37, -6.67, 16.48], [-6.69, -5.98, 16.87], [-5.35, -8.71, 16.87], [-6.69, -9.71, 17.84], [-5.35, -6.98, 17.84], [-5.35, -10.71, 18.81], [-6.69, -7.98, 18.81], [-9.37, -7.29, 19.2], [-2.68, 0.9, 19.2], [-9.37, -5.56, 20.17], [-8.03, -8.29, 20.17], [-8.01, -6.58, 21.19], [-4.04, 1.61, 21.18], [-6.73, -8.69, 21.57], [-5.33, -5.95, 21.57], [-6.63, -6.93, 22.48], [-5.42, -9.67, 22.47], [-5.34, -8.04, 23.6], [-1.36, 0.15, 23.65], [-4.1, 0.75, 23.84], [-7.95, -7.44, 23.86], [-9.18, -8.33, 24.74], [-8.25, -5.58, 24.74], [-2.83, 1.34, 25.93], [-9.35, -6.85, 25.86], [-11.97, -0.51, 7.59], [-10.78, -3.24, 7.59], [-11.83, -4.45, 8.58], [-10.92, -1.73, 8.58], [-10.64, 0.15, 9.57], [-12.11, -2.58, 9.57], [-4.02, -7.4, 9.84], [-13.38, -4.67, 9.83], [-3.93, -5.74, 10.86], [-13.47, -3.01, 10.86], [-13.37, -1.27, 11.83], [-14.73, -4.0, 11.83], [-12.07, -3.34, 12.21], [-10.68, -0.61, 12.21], [-12.04, -1.63, 13.17], [-10.71, -4.36, 13.17], [-10.71, -2.63, 14.15], [-12.04, -5.36, 14.15], [-14.72, -4.67, 14.53], [-13.38, -1.94, 14.53], [-14.72, -2.94, 15.51], [-13.38, -0.21, 15.51], [-13.38, -3.94, 16.48], [-4.01, -6.67, 16.48], [-12.04, -0.52, 16.87], [-10.71, -3.25, 16.87], [-12.04, -4.25, 17.84], [-10.71, -1.52, 17.84], [-10.71, -5.25, 18.81], [-12.04, -2.52, 18.81], [-4.01, -7.29, 19.2], [-13.38, -4.56, 19.2], [-4.01, -5.56, 20.17], [-13.38, -2.83, 20.17], [-13.36, -1.11, 21.17], [-14.74, -3.85, 21.19], [-12.08, -3.21, 21.55], [-10.68, -0.48, 21.55], [-11.99, -1.45, 22.45], [-10.77, -4.2, 22.43], [-10.71, -2.57, 23.57], [-12.02, -5.3, 23.57], [-14.81, -4.73, 23.86], [-13.31, -1.98, 23.79], [-14.49, -2.88, 24.71], [-2.88, -5.62, 24.73], [-13.45, -4.15, 25.85], [-3.88, -6.9, 25.88], [-8.23, 0.93, 35.58], [-12.26, -0.45, 32.38], [-6.68, 3.03, 27.45], [-6.63, -2.04, 27.06], [-2.87, -1.8, 35.58], [-6.9, -3.18, 32.38], [-3.14, -1.31, 28.72], [-10.83, 0.76, 27.11], [-10.9, -4.53, 35.58], [-14.93, -5.91, 32.38], [-11.06, -3.76, 27.4], [-7.83, -7.35, 28.15], [-5.55, -7.26, 35.58], [-9.58, -8.64, 32.38], [-3.97, -5.7, 28.36], [-5.43, -10.36, 26.96]], "largest_force_eV_per_A": 0.081}, "notes_on_the_results": {"warnings": ["The Fermi level has reached r²SCAN's own conduction band, whose carriers hold it back, so the barriers are less sure. The edges are read just behind the relaxed atoms.", "The joined cell has rearranged, moving an atom of Cs in Cs by 3.2 Å, and another search could end elsewhere."]}, "run_times": ["structure search with the learned potential PET-MAD and D3 (256 atoms): 919 s on 16 vCPUs (AMD EPYC).", "r²SCAN+rVV10 potentials and edges of a bulk crystal in our DFT code (6 atoms): 7 s on 16 vCPUs (Intel Xeon).", "HSE06 band edges of a bulk crystal in our DFT code (6 atoms): 8 s on 16 vCPUs (AMD EPYC).", "r²SCAN+rVV10 relaxation of a slab in our DFT code, 2 runs (240 to 256 atoms): 271 to 3,810 s each on 16 vCPUs (AMD EPYC).", "r²SCAN+rVV10 single point of a slab in our DFT code, 2 runs (240 to 256 atoms): 309 to 796 s each on 60 vCPUs (AMD EPYC, Intel Xeon).", "r²SCAN+rVV10 relaxation of a slab in our DFT code (16 atoms): 42 s on 16 vCPUs (AMD EPYC).", "r²SCAN+rVV10 single point of a slab in our DFT code (16 atoms): 132 s on 16 vCPUs (Intel Xeon)."]}